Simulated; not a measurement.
{"material": "Pnnm FeSe₂(010) on P4₁2₁2 SiO₂(100)", "family": "junctions of semiconductors and insulators", "design": {"substrate": "SiO2 P4_12_12", "film": "FeSe2", "fit": 1}, "method": "One abrupt interface between two stoichiometric slabs in vacuum, at 0 K, with the film strained to the substrate. Indices are on the axes of each space group's standard setting. Each crystal was relaxed beforehand in r²SCAN+rVV10 in VASP. The learned potential PET-MAD ranked its faces and endings, and with D3 chose the arrangement, and but for magnetic metals and some other magnets set the film's thinning and inner displacements and each slab's far face, which DFT holds as they are. r²SCAN+rVV10 in our DFT code (PAW, 480 eV, dipole correction) relaxed up to 6 Å on each side of the interface, and the same atoms of each slab alone, for up to three pairs of endings. The values are those of the pair with the highest work of separation less the cost of its two cuts, which is the potential's less what the bare slabs gain in DFT. Band edges are those of the unstrained bulk crystals in HSE06, plus any spin–orbit shift, lined up by the atoms' potentials in each slab's middle, and followed to the interface along any field there. The spin–orbit shifts of FeSe₂ are from r²SCAN in VASP.", "check_against_measurements": {"summary": "The valence offsets were compared with published measurements on 103 pairs, whatever face was measured, and the conduction offsets on 40, many of them derived from measured gaps. They were 0.91 and 0.93 eV off (root mean square). Half of the valence offsets were within 0.38 eV, but 19 missed by over 1 eV, and the worst by 3.9 eV. Sorted afterwards, those with a face that is said to be made neutral by a partly filled plane, or with a warning of a field, did no better than predicting no change, and those with a gap of over 6 eV were about 1.2 eV off. The work and the dipole are unchecked. About a fifth of the library was added after this comparison: most of its magnets, ordered alloys and semimetals, every crystal of over 24 atoms, and those with Pr, Nd or a noble gas.", "properties": {"valence offset": {"bar": "missed, with a mean error in a change of 0.92 eV, against a bar of 0.35 and 1.76 for predicting no change", "least_change_taken_as_resolved": "0.95 eV"}, "conduction offset": {"bar": "missed, with a mean error in a change of 0.70 eV, against a bar of 0.35 and 1.42 for predicting no change", "least_change_taken_as_resolved": "0.95 eV"}}}, "warnings": ["Nothing tests how far the two crystals would react in time, or whether this interface could be grown. Other faces, endings or oxygen contents can give very different values."], "caution": "Some of these results are doubtful; see the notes after them.", "substrate": {"formula": "SiO2", "space_group": "P4_12_12", "lattice_lengths_A": [4.954, 4.954, 6.855], "face": "(100)", "cells_in_the_ending": 1, "outer_planes_before_relaxing": "O, SiO at 0.5 Å, SiO at 0.8 Å, O at 1.3 Å", "on_the_relaxed_bare_face": "each element's outermost atom lies at a depth of 0.0 Å for O and 0.7 Å for Si", "hse06_gap_eV": 7.56, "r2scan_rvv10_gap_without_spin_orbit_coupling_eV": 6.27, "spin_orbit_coupling_included": false, "bare_ionisation_energy_eV": null, "bare_electron_affinity_eV": null}, "film": {"formula": "FeSe2", "space_group": "Pnnm", "lattice_lengths_A": [4.77, 5.745, 3.572], "face": "(010)", "cells_in_the_ending": 1, "outer_planes_before_relaxing": "Se, Fe at 0.8 Å, Se at 1.5 Å, Se at 2.9 Å", "on_the_relaxed_bare_face": "each element's outermost atom lies at a depth of 0.0 Å for Se and 0.9 Å for Fe", "note": "The lattice lengths are the unstrained crystal's, and the bare levels the strained film's.", "hse06_gap_eV": 1.55, "r2scan_rvv10_gap_without_spin_orbit_coupling_eV": 0.79, "spin_orbit_coupling_included": true, "bare_ionisation_energy_eV": 5.81, "bare_electron_affinity_eV": 4.25}, "fit": "2 cells of FeSe₂(010) on 1 of SiO₂(100), with [100] along [010], in 34.0 Å² and 96 atoms; the film is strained by +3.8% and −4.0% in the plane and +0.0% along its normal", "values": {"valence_offset_eV": 3.53, "conduction_offset_eV": -2.47, "work_of_separation_J_per_m2": null, "shortest_distance_across_A": 1.96, "interface_dipole_eV": null, "alignment": "straddling (type I), with the lower conduction edge in FeSe₂ and the higher valence edge in FeSe₂"}, "standard_errors": {}, "definitions": {"valence_offset_eV": "The film's valence edge less the substrate's.", "conduction_offset_eV": "The film's conduction edge less the substrate's.", "work_of_separation_J_per_m2": "The energy to part the interface into two relaxed slabs, with the film still strained.", "shortest_distance_across_A": "The shortest distance between an atom of the substrate and one of the film.", "interface_dipole_eV": "How far joining raises the film's levels against the substrate's, from where a common vacuum level puts them."}, "search": ["SiO₂ ends, before relaxing and in one cell of its face, in O, SiO at 0.5 Å, SiO at 0.8 Å, O at 1.3 Å", "FeSe₂ ends, before relaxing and in one cell of its face, in Se, Fe at 0.8 Å, Se at 1.5 Å, Se at 2.9 Å"], "other_endings": null, "bonding": "shortest distance across 1.96 Å (Fe–O, the film's atom first); contacts within 1.17 times their covalent radii and 0.7 Å of both atoms' shortest: Fe–O 2.9 per nm² at 1.96 Å, Se–Si 2.9 per nm² at 2.33 Å", "structure": {"cell_A": [[4.954, 0.0, 0.0], [0.0, 6.855, 0.0], [0.0, 0.0, 56.0]], "symbols": "O Si O O Si O O Si O O Si O O Si O O Si O O Si O O Si O O Si O O Si O O Si O O Si O O Si O O Si O O Si O O Si O Se Fe Se Se Fe Se Se Fe Se Se Fe Se Se Fe Se Se Fe Se Se Fe Se Se Fe Se Se Fe Se Se Fe Se Se Fe Se Se Fe Se Se Fe Se Se Fe Se Se Fe Se Se Fe Se", "substrate_atoms": 48, "positions_from_the_learned_potential_A": [[1.14, 3.57, 7.18], [4.09, 6.59, 7.98], [0.63, 6.29, 7.66], [3.04, 5.47, 7.74], [1.49, 4.84, 7.94], [3.67, 1.18, 8.45], [1.34, 4.76, 9.6], [3.44, 1.76, 9.97], [1.91, 2.18, 10.17], [4.39, 3.01, 10.26], [0.98, 3.47, 10.48], [3.8, 0.46, 10.88], [1.17, 3.88, 12.03], [3.99, 0.0, 12.43], [0.57, 6.41, 12.64], [3.05, 5.59, 12.76], [1.51, 5.14, 12.97], [3.65, 1.26, 13.37], [1.3, 4.69, 14.51], [3.44, 1.71, 14.9], [1.91, 2.16, 15.11], [4.38, 2.98, 15.24], [0.96, 3.43, 15.45], [3.78, 0.45, 15.85], [1.17, 3.88, 16.98], [3.99, 0.0, 17.38], [0.57, 6.41, 17.59], [3.05, 5.59, 17.72], [1.51, 5.14, 17.93], [3.65, 1.26, 18.32], [1.3, 4.69, 19.46], [3.44, 1.71, 19.86], [1.91, 2.16, 20.07], [4.38, 2.98, 20.19], [0.96, 3.43, 20.4], [3.77, 0.5, 20.86], [1.2, 3.86, 21.94], [4.1, 6.79, 22.32], [0.72, 6.42, 22.36], [3.19, 5.48, 22.58], [1.63, 5.16, 22.79], [3.81, 0.98, 23.49], [1.32, 4.82, 24.35], [3.32, 1.81, 24.78], [1.76, 2.22, 24.44], [4.22, 3.2, 24.76], [0.84, 3.42, 24.97], [3.48, 1.11, 26.18], [3.85, 1.57, 48.82], [0.16, 3.28, 47.89], [1.71, 1.57, 47.33], [4.15, 3.29, 45.89], [2.75, 1.57, 45.15], [1.31, 3.29, 44.4], [3.79, 1.57, 43.03], [0.27, 3.29, 42.28], [1.7, 1.58, 41.53], [4.18, 3.29, 40.16], [2.74, 1.57, 39.41], [1.31, 3.28, 38.66], [3.79, 1.57, 37.29], [0.27, 3.29, 36.54], [1.7, 1.58, 35.79], [4.18, 3.29, 34.42], [2.74, 1.57, 33.67], [1.31, 3.28, 32.92], [3.78, 1.57, 31.54], [0.27, 3.28, 30.78], [1.7, 1.56, 30.04], [4.11, 3.29, 28.63], [2.72, 1.48, 27.94], [1.37, 3.33, 27.24], [3.85, 5.0, 48.82], [0.16, 6.71, 47.89], [1.71, 5.0, 47.33], [4.15, 6.71, 45.89], [2.75, 5.0, 45.15], [1.31, 6.71, 44.4], [3.79, 5.0, 43.03], [0.27, 6.72, 42.28], [1.7, 5.01, 41.53], [4.18, 6.72, 40.16], [2.74, 5.0, 39.41], [1.31, 6.71, 38.66], [3.79, 5.0, 37.29], [0.27, 6.72, 36.54], [1.7, 5.01, 35.79], [4.18, 6.72, 34.42], [2.74, 5.0, 33.67], [1.31, 6.71, 32.92], [3.8, 5.0, 31.56], [0.28, 6.72, 30.83], [1.69, 5.01, 30.09], [4.25, 6.69, 28.67], [2.66, 5.05, 28.09], [1.26, 6.66, 27.14]], "relaxed_positions_A": [[1.14, 3.57, 7.18], [4.09, 6.59, 7.98], [0.63, 6.29, 7.66], [3.04, 5.47, 7.74], [1.49, 4.84, 7.94], [3.67, 1.18, 8.45], [1.34, 4.76, 9.6], [3.44, 1.76, 9.97], [1.91, 2.18, 10.17], [4.39, 3.01, 10.26], [0.98, 3.47, 10.48], [3.8, 0.46, 10.88], [1.17, 3.88, 12.03], [3.99, 0.0, 12.43], [0.57, 6.41, 12.64], [3.05, 5.59, 12.76], [1.51, 5.14, 12.97], [3.65, 1.26, 13.37], [1.3, 4.69, 14.51], [3.44, 1.71, 14.9], [1.91, 2.16, 15.11], [4.38, 2.98, 15.24], [0.96, 3.43, 15.45], [3.78, 0.45, 15.85], [1.17, 3.88, 16.98], [3.99, 0.0, 17.38], [0.57, 6.41, 17.59], [3.05, 5.59, 17.72], [1.51, 5.14, 17.93], [3.65, 1.26, 18.32], [1.3, 4.69, 19.46], [3.44, 1.71, 19.86], [1.91, 2.16, 20.07], [4.38, 2.98, 20.19], [0.96, 3.43, 20.4], [3.78, 0.49, 20.85], [1.2, 3.85, 21.94], [4.12, 6.78, 22.31], [0.74, 6.42, 22.33], [3.21, 5.47, 22.55], [1.64, 5.16, 22.78], [3.83, 0.97, 23.49], [1.35, 4.83, 24.35], [3.34, 1.82, 24.76], [1.79, 2.23, 24.42], [4.24, 3.21, 24.72], [0.86, 3.42, 24.96], [3.5, 1.14, 26.18], [3.82, 1.56, 48.83], [0.14, 3.28, 47.9], [1.68, 1.56, 47.35], [4.13, 3.28, 45.91], [2.72, 1.56, 45.16], [1.28, 3.28, 44.41], [3.76, 1.56, 43.04], [0.24, 3.28, 42.3], [1.67, 1.57, 41.55], [4.15, 3.29, 40.17], [2.72, 1.57, 39.43], [1.28, 3.28, 38.68], [3.76, 1.56, 37.3], [0.24, 3.28, 36.55], [1.67, 1.57, 35.8], [4.15, 3.29, 34.43], [2.72, 1.57, 33.68], [1.28, 3.28, 32.93], [3.75, 1.56, 31.56], [0.24, 3.27, 30.79], [1.68, 1.56, 30.04], [4.08, 3.27, 28.66], [2.72, 1.51, 27.93], [1.35, 3.33, 27.23], [3.82, 4.99, 48.83], [0.14, 6.7, 47.9], [1.68, 4.99, 47.35], [4.13, 6.71, 45.91], [2.72, 4.99, 45.16], [1.28, 6.71, 44.41], [3.76, 4.99, 43.04], [0.24, 6.71, 42.3], [1.67, 5.0, 41.55], [4.15, 6.71, 40.17], [2.72, 4.99, 39.43], [1.28, 6.7, 38.68], [3.76, 4.99, 37.3], [0.24, 6.71, 36.55], [1.67, 5.0, 35.8], [4.15, 6.71, 34.43], [2.72, 4.99, 33.68], [1.28, 6.7, 32.93], [3.77, 4.99, 31.57], [0.25, 6.71, 30.83], [1.66, 5.0, 30.09], [4.2, 6.69, 28.68], [2.67, 5.04, 28.07], [1.23, 6.67, 27.15]], "largest_force_eV_per_A": 0.066}, "notes_on_the_results": {"warnings": ["Alone, the slab of SiO₂ has states deep in its gap, as a face that isn't fully reconstructed does. Its bare levels, the dipole and the work may therefore be far from a real surface's, and so may the line-up where the crystals hardly bond.", "Alone, the slab of FeSe₂ has states deep in its gap, as a face that isn't fully reconstructed does. Its bare levels, the dipole and the work may therefore be far from a real surface's, and so may the line-up where the crystals hardly bond.", "The joined cell has next to no gap in r²SCAN, so the offsets depend on how the states there are filled.", "The comparison with measurements had no search of the whole zone, and took every spin–orbit shift from r²SCAN, so it doesn't test how the edges of FeSe₂ are found here."], "why_null": "Values of bare_ionisation_energy_eV, bare_electron_affinity_eV, work_of_separation_J_per_m2, interface_dipole_eV and other_endings that aren't known to be sound are left out."}, "run_times": ["structure search with the learned potential PET-MAD and D3 (96 atoms): 155 s on 16 vCPUs (Intel Xeon).", "r²SCAN+rVV10 potentials and edges of a bulk crystal in our DFT code, 2 runs (6 to 12 atoms): 4 to 6 s each on 16 vCPUs (AMD EPYC).", "HSE06 band edges of a bulk crystal in our DFT code, 2 runs (6 to 12 atoms): 8 to 12 s each on 16 vCPUs (AMD EPYC).", "r²SCAN+rVV10 relaxation of a slab in our DFT code, 5 runs (48 to 96 atoms): 49 to 422 s each on 16 vCPUs (Intel Xeon).", "r²SCAN+rVV10 single point of a slab in our DFT code, 5 runs (48 to 96 atoms): 22 to 290 s each on 16 vCPUs (Intel Xeon).", "HSE06 band edges of SiO₂, at listed points and over the zone, in our DFT code (12 atoms): 13 s on 16 vCPUs (AMD EPYC).", "HSE06 band edges of FeSe₂, at listed points and over the zone, in our DFT code (6 atoms): 11 s on 16 vCPUs (AMD EPYC)."]}